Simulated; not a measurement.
{"property": "nucleation of a metal on a surface: a small cluster, flat against heaped", "metal": "Mo", "atoms": 5, "substrate": "graphene", "series": ["Mo clusters on graphene, by the number of atoms", "Clusters of 5 atoms on graphene, by the metal", "Clusters of 5 Mo atoms, by the substrate"], "slab": "It's one free-standing layer. Its cell has 50 atoms.", "method": "Plane-wave PAW DFT, with a dipole correction, a 4×4 k-mesh and 0.05 eV of Gaussian smearing, from which the energies are extrapolated to none. r²SCAN+rVV10 (cutoff 450 eV) chose the structures. PBEsol (420 eV) and rev-vdW-DF2 (420 eV) relaxed those again wherever they give a value, with no wider search. Each of these has its own lattice constant. In the DFT code each final energy had a search for lower electronic states with collinear spins, which doesn't try every magnetic order. There is no spin–orbit, zero-point or thermal term, and no vibrations were calculated. The free atom is in each method's lowest state, which needn't be the real atom's.", "search": "The learned potentials PET-MAD-S v1.6.0 and PET-OMat-S v1.0.0 (with D3) and a third one relaxed 470 random, grown and altered starts, and any that split or came within 4.3 Å of its periodic image was dropped. r²SCAN+rVV10 at 450 eV on a 2×2 k-mesh shifted off Γ began to relax 17 of their low structures, and went on with 6, of which 3 had the full settings. A potential also chose some of the relaxations' steps, but every structure here ends on DFT's own forces (at most 0.06 eV/Å, or 0.08 in the other relaxed methods). In PBEsol and rev-vdW-DF2 the lone adatom is a lower one, at another site or spin than the one that is printed, from a separate search for its diffusion in the same cell. The clusters had no such search, so that is left out of the agreement on the binding's sign.", "definitions": "A cluster is heaped if an atom sits on top of others, or stands over 1.2 Å above one and clearly further from the slab, so an upright one counts. Any other is called flat, and can be tilted, puckered or even three-dimensional. Either may be a saddle. One under which a bond of the slab has parted counts apart, as reacted. Reactions, alloying and defects weren't searched for. But for their difference, the energies are of the lower of flat and heaped, and a positive binding is a gain.", "known_errors": "This method missed our own marks against measurements. In r²SCAN+rVV10, dimers' binding on metals had a median error of 47% (0.09 eV; always guessing the measured median gives 34%), too strong in 6 of 14, with the right sign in 10 of 11 changes over 0.1 eV. Lone atoms' binding, nearly all on metals, had a median error of 26% (0.53 eV; always guessing the measured median gives 15%), too strong in 21 of 26, with the right sign in 48 of 62 changes over 0.1 eV. Whether the flat cluster of six is the lower gave the observed wetting in 50 of 59 pairs, and wrongly said 'wets' in 9 and 'does not wet' in 0, while guessing that metals alone are wetted gets 50. No nitride, silica or passivated face was among these. A search of twice the effort from another seed, on 25 random pairs of this sort, ended over 0.1 eV lower for 8 of 129 structures and as much higher for 1 (by at most 1.2 eV, or 11% of that one's binding against free atoms). It found 6 forms that the first hadn't, and missed 3. With a denser mesh (and a metal one layer thicker) or a wider sheet, the binding per atom of 12 clusters of four against free atoms moved by at most 0.09 eV (2%). Heaped less flat moved by at most 0.11 eV (10% of its mean size), but for one case whose new search missed the lowest heap, by 2.0 eV.", "doubts": ["Some of these results are doubtful; see the notes after them."], "energies_eV": {"heaped less flat, for the whole cluster (positive if flat is lower)": {"r²SCAN+rVV10": -1.88, "PBEsol": -1.8, "rev-vdW-DF2": -1.76}, "binding per atom, against lone adatoms": {"r²SCAN+rVV10": 2.47, "PBEsol": 3.17, "rev-vdW-DF2": 3.24}, "binding of the last atom, against a lone adatom": {"r²SCAN+rVV10": 3.54, "PBEsol": 4.11, "rev-vdW-DF2": 4.17}, "energy per atom over the bulk metal": {"r²SCAN+rVV10": 3.23, "PBEsol": 3.14, "rev-vdW-DF2": 3.04}, "binding per atom, against free atoms": {"r²SCAN+rVV10": 2.76, "PBEsol": 3.98, "rev-vdW-DF2": 3.72}, "binding against two clusters, of 3 and 2 atoms": {"r²SCAN+rVV10": 4.57, "PBEsol": 4.8, "rev-vdW-DF2": 4.48}}, "agreement_on_the_sign": {"heaped less flat, for the whole cluster (positive if flat is lower)": "all 3 methods agree"}, "structures_in_r²SCAN+rVV10": {"surface_cell_ang": [[12.27, 0.0], [6.14, 10.63]], "flat": {"shape": "three-dimensional", "raised_atoms": 0, "distances_between_neighbours_ang": [2.1, 2.1, 2.52, 2.52, 2.65, 2.66, 2.99], "each_atom's_nearest_in_the_slab_ang": ["C 2.33, C 2.64", "C 2.37, C 2.66", "C 2.24, C 2.25, C 2.33, C 2.33, C 2.49, C 2.49", "C 2.33, C 2.64", "C 2.37, C 2.67"], "heights_over_the_clean_slab's_highest_atom_but_H_ang": [2.28, 2.4, 1.63, 2.28, 2.4], "largest_move_of_a_slab_atom_but_H_ang": 0.29, "bader_charge_e": 1.69, "atoms'_Hirshfeld_moments_muB": [-0.8, 1.3, -0.1, -0.8, 1.3], "moment_of_the_cell_muB": 1.0, "work_function_eV": 3.92, "binding_within_the_cluster_lifted_off_and_frozen_eV": 9.04, "binding_of_that_frozen_cluster_to_the_slab_eV": 2.86, "distance_to_its_periodic_image_ang": 7.9, "atoms_from_its_middle_ang": ["Mo 0.73 1.71 0.08", "Mo 2.55 0.66 0.20", "Mo 0.41 -0.71 -0.57", "Mo -1.85 0.21 0.08", "Mo -1.84 -1.88 0.20"], "nearest_slab_atoms_ang": ["C 0.56 0.45 -2.48", "C -0.68 -0.26 -2.48", "C 1.78 -0.27 -2.40", "C -0.67 -1.68 -2.39", "C 0.56 1.88 -2.24", "C -1.91 0.45 -2.24", "C -1.91 -2.38 -2.11", "C 3.01 0.46 -2.12", "C 1.79 -1.70 -2.38", "C 0.57 -2.41 -2.38", "C 1.78 2.60 -2.17", "C -3.15 -0.25 -2.17", "C 3.02 1.88 -2.12", "C -3.15 -1.68 -2.12", "C -0.69 2.60 -2.27", "C -1.91 1.89 -2.27", "C 4.24 -0.26 -2.12", "C -1.90 -3.81 -2.12", "C 1.78 4.01 -2.13", "C -4.37 0.46 -2.13"]}, "heaped": {"shape": "three-dimensional", "raised_atoms": 2, "distances_between_neighbours_ang": [2.21, 2.23, 2.34, 2.36, 2.54, 2.69, 2.71, 2.76, 2.82], "each_atom's_nearest_in_the_slab_ang": ["C 2.32, C 2.51", "C 2.33, C 2.49", "C 2.29, C 2.34, C 2.38, C 2.43, C 2.46, C 2.51", "C 4.18", "C 3.76"], "heights_over_the_clean_slab's_highest_atom_but_H_ang": [2.25, 2.21, 1.83, 4.01, 3.58], "largest_move_of_a_slab_atom_but_H_ang": 0.16, "bader_charge_e": 1.26, "atoms'_Hirshfeld_moments_muB": [1.1, -0.4, 0.6, -0.2, 1.0], "moment_of_the_cell_muB": 2.2, "work_function_eV": 3.57, "binding_within_the_cluster_lifted_off_and_frozen_eV": 10.39, "binding_of_that_frozen_cluster_to_the_slab_eV": 3.39, "distance_to_its_periodic_image_ang": 8.9, "atoms_from_its_middle_ang": ["Mo -1.81 -0.28 -0.52", "Mo 0.09 -1.43 -0.57", "Mo 0.35 1.29 -0.95", "Mo -0.28 0.71 1.23", "Mo 1.65 -0.29 0.80"], "nearest_slab_atoms_ang": ["C -0.65 0.76 -2.93", "C -1.89 0.04 -2.82", "C 0.58 -1.39 -2.85", "C 0.58 0.04 -2.90", "C -0.66 2.18 -2.91", "C 1.82 0.75 -2.81", "C 0.58 2.88 -2.81", "C -0.65 -2.11 -2.84", "C 1.81 2.17 -2.78", "C -1.89 -1.39 -2.77", "C -3.12 0.75 -2.79", "C 1.82 -2.10 -2.82", "C -0.65 -3.52 -2.78", "C -3.11 -2.10 -2.73", "C -1.89 2.89 -2.85", "C -4.34 0.04 -2.73"]}}, "lone_adatom": {"binding_against_the_free_atom_eV": {"r²SCAN+rVV10": 0.29, "PBEsol": 0.8, "rev-vdW-DF2": 0.48}, "in_r²SCAN+rVV10": {"each_atom's_nearest_in_the_slab_ang": ["C 2.58, C 2.68"], "heights_over_the_clean_slab's_highest_atom_but_H_ang": [2.57], "largest_move_of_a_slab_atom_but_H_ang": 0.06, "bader_charge_e": 0.25, "atoms'_Hirshfeld_moments_muB": [5.4], "moment_of_the_cell_muB": 6.0, "work_function_eV": 4.17}}, "free_atom's_unpaired_electrons": {"r²SCAN+rVV10": 6.0, "PBEsol": 6.0, "rev-vdW-DF2": 6.0}, "bulk_metal_cohesive_energy_eV": {"r²SCAN+rVV10": 5.99, "PBEsol": 7.12, "rev-vdW-DF2": 6.76}, "clean_slab_in_r²SCAN+rVV10": {"work_function_eV": 4.27}, "other_runs": "Those of the lone adatom, the clean slab and the other references are in this pair's record of two atoms, and each smaller cluster's in its own.", "notes_on_the_results": {"doubts": ["The program questioned the state or energy of the heaped cluster in PBEsol (reoriented_spins) and the heaped cluster in rev-vdW-DF2 (reoriented_spins)."]}, "run_times": ["relaxations with a learned potential, and not DFT, 5 runs (55 atoms): 1 to 19 s each on one shared H100.", "search for a cluster's structures on the learned potential PET-MAD-S v1.6.0 (55 atoms): 475 s on 8 vCPUs (AMD EPYC).", "search for a cluster's structures on the learned potential PET-OMat-S v1.0.0 (55 atoms): 311 s on 8 vCPUs (AMD EPYC).", "r²SCAN+rVV10 points of a first look at a cluster, in the DFT code, 9 runs (55 atoms): 95 to 235 s each on 8 vCPUs (AMD EPYC).", "r²SCAN+rVV10 points of a first look at a cluster (first steps chosen on PET-OMat-S v1.0.0, corrected to them), in the DFT code, 5 runs (55 atoms): 122 to 162 s each on 8 vCPUs (AMD EPYC).", "r²SCAN+rVV10 points of a first look at a cluster (first steps chosen on PET-MAD-S v1.6.0, corrected to them), in the DFT code, 3 runs (55 atoms): 138 to 203 s each on 8 vCPUs (AMD EPYC).", "r²SCAN+rVV10 points that relax a cluster, in the DFT code, 2 runs (55 atoms): 83 to 156 s each on 8 vCPUs (AMD EPYC).", "r²SCAN+rVV10 points that relax a cluster (first steps chosen on PET-MAD-S v1.6.0, corrected to them), in the DFT code, 2 runs (55 atoms): 103 to 227 s each on 8 vCPUs (AMD EPYC, Intel Xeon).", "r²SCAN+rVV10 points that relax a cluster (first steps chosen on PET-OMat-S v1.0.0, corrected to them), in the DFT code, 2 runs (55 atoms): 201 to 847 s each on 8 vCPUs (AMD EPYC, Intel Xeon).", "r²SCAN+rVV10 points that relax a cluster, with the search for lower states, in the DFT code, 2 runs (55 atoms): 281 to 316 s each on 16 vCPUs (AMD EPYC).", "r²SCAN+rVV10 points that relax a cluster, with the search for lower states (first steps chosen on PET-MAD-S v1.6.0, corrected to them), in the DFT code (55 atoms): 217 s on 16 vCPUs (AMD EPYC).", "PBEsol points that relax a cluster, with the search for lower states, in the DFT code, 2 runs (55 atoms): 232 to 340 s each on 16 vCPUs (AMD EPYC).", "rev-vdW-DF2 points that relax a cluster, with the search for lower states, in the DFT code, 2 runs (55 atoms): 185 to 362 s each on 16 vCPUs (AMD EPYC).", "r²SCAN+rVV10 single points of a cluster lifted off its slab, with the search for lower states, in the DFT code, 2 runs (5 atoms): 127 to 231 s each on 8 vCPUs (AMD EPYC)."]}